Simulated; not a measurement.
{"formula": "CaGa2As2", "space_group": "P6_3/mmc", "property": "lattice thermal conductivity", "of": {"temperature_K": 300}, "method": {"name": "the phonons' Boltzmann equation with three-phonon, four-phonon and isotope scattering, and wave-like tunnelling between branches, on forces from r²SCAN", "program": "The DFT code, phono3py 4.13 and FourPhonon 1.3, with our own scripts for the force constants", "known_error": "In our test of r²SCAN near 300 K on 44 crystals that are bonded in three dimensions, it lay typically 13% above single crystals' measured values and 50% above polycrystals', and one in ten was off by a factor of 2."}, "notes": ["The crystal is taken as perfectly ordered, and any mixing of its elements on one kind of site, as in a solid solution, would usually lower the conductivity, and greatly if their masses differ widely.", "The conductivity is a mean over directions, for the perfect lattice as it is at 0 K, whether or not that survives to this temperature.", "The force constants were fitted to the forces in 68 randomly displaced supercells, without the long-range forces of Born charges, for which the crystal's gap in r²SCAN is too narrow.", "The strongest bonds set the cubic forces' share, which says little of a loosely held atom.", "The carriers' medians are weighted by the heat that each mode carries, and that of the free path needn't be the product of the other two. These medians follow whichever modes still carry the heat, so more scattering can raise them.", "Branches are counted from the lowest at each wavevector.", "The phonons' mesh has 867 wavevectors, and a listed mode's share of the heat is that of all its equivalent wavevectors together. The modes nearest Γ also stand for the longer waves that the mesh misses, so their shares, and those of the lowest frequencies, depend on the mesh.", "Tunnelling between branches is in the conductivity, and is left out of the shares of the heat and of the medians.", "Wavevectors q are in the reciprocal axes of the conventional cell."], "caution": "Some of these results are doubtful; see the notes after them.", "structure": {"cell": {"a": 3.975, "c": 16.729}, "sites": [["Ca", "2a", 0, 0, 0], ["Ga", "4f", "1/3", "2/3", 0.1769], ["As", "4f", "1/3", "2/3", 0.6153]], "relaxed_in": "r²SCAN", "starting_structure": "a guess, made by putting other elements into another crystal's structure, and relaxing or resizing it with learned potentials"}, "values": {"conductivity_W_per_m_K": 7.3, "conductivity_by_axis_W_per_m_K": {"a": 8.0, "b": 8.0, "c": 5.9}, "isotopically_pure_conductivity_W_per_m_K": 7.4, "conductivity_in_100_nm_grains_W_per_m_K": 4.9, "conductivity_by_axis_within_one_100_nm_grain_W_per_m_K": {"a": 5.4, "b": 5.4, "c": 3.7}, "frequency_below_which_heat_is_carried_in_100_nm_grains_cm-1": {"50%": 81, "90%": 165}, "percent_of_heat_by_the_lowest_three_branches_in_100_nm_grains": 37, "lattice_thermal_diffusivity_mm2_per_s": 4.3, "isochoric_heat_capacity_MJ_per_m3_K": 1.71, "heat_carriers": {"median_free_path_nm": 35, "median_speed_km_per_s": 2.3, "median_lifetime_ps": 14, "percent_of_heat_capacity_that_carries_half_the_heat": 2.6}, "frequency_below_which_heat_is_carried_cm-1": {"50%": 68, "90%": 146}, "percent_of_heat_by_frequency_cm-1": {"0 to 20": 5, "20 to 40": 21, "40 to 60": 18, "60 to 80": 18, "80 to 100": 16, "100 to 120": 8, "120 to 140": 3, "140 to 160": 3, "160 to 180": 3, "over 180": 4}, "percent_of_heat_by_branch": {"1": 13, "2": 18, "3": 19, "4": 6, "5": 9, "6": 4, "7 to 30": 31}, "modes_that_carry_the_most_heat": [{"branch": 3, "at": "q = (1/17, 0, 0)", "equivalent_wavevectors": 6, "frequency_cm-1": 29, "speed_km_per_s": 5.1, "lifetime_ps": 73, "percent_of_heat": 5.3}, {"branch": 2, "at": "q = (1/17, 0, 1/3)", "equivalent_wavevectors": 12, "frequency_cm-1": 27, "speed_km_per_s": 2.9, "lifetime_ps": 100, "percent_of_heat": 5.2}, {"branch": 2, "at": "q = (1/17, 0, 0)", "equivalent_wavevectors": 6, "frequency_cm-1": 17, "speed_km_per_s": 2.9, "lifetime_ps": 120, "percent_of_heat": 2.9}, {"branch": 3, "at": "q = (0, 0, 1/3)", "equivalent_wavevectors": 2, "frequency_cm-1": 34, "speed_km_per_s": 4.9, "lifetime_ps": 78, "percent_of_heat": 2.6}, {"branch": 5, "at": "q = (1/17, 0, 1/3)", "equivalent_wavevectors": 12, "frequency_cm-1": 43, "speed_km_per_s": 4.1, "lifetime_ps": 22, "percent_of_heat": 2.2}, {"branch": 3, "at": "q = (1/17, 1/17, 0)", "equivalent_wavevectors": 6, "frequency_cm-1": 49, "speed_km_per_s": 4.5, "lifetime_ps": 42, "percent_of_heat": 2.0}, {"branch": 1, "at": "q = (1/17, 1/17, 1/3)", "equivalent_wavevectors": 12, "frequency_cm-1": 34, "speed_km_per_s": 2.5, "lifetime_ps": 63, "percent_of_heat": 1.7}, {"branch": 1, "at": "q = (1/17, 0, 1/3)", "equivalent_wavevectors": 12, "frequency_cm-1": 26, "speed_km_per_s": 2.9, "lifetime_ps": 34, "percent_of_heat": 1.7}], "heat_capacity_weighted_anharmonic_linewidth_percent_of_frequency": 0.93, "cubic_forces_at_classical_thermal_displacements_percent_of_harmonic": 18, "four_phonon_percent_of_heat_carrying_phonons_scattering": 7, "tunnelling_percent_of_conductivity": 2}, "ground_state": {"method": "r²SCAN", "program": "dft", "energy_above_hull_meV_per_atom": 0, "magnetic_order": "none"}, "notes_on_the_results": {"notes": ["The conductivity would be 8% higher without four-phonon scattering, and 1% lower in the relaxation-time approximation.", "Our own correction for the longest sound waves, which phono3py's mesh samples poorly, gives 9% of the conductivity.", "The grains' walls are taken to scatter every phonon. The conductivity in grains includes 0.19 W/(m K) of tunnelling, which was calculated again with the walls' scattering added to the modes' widths. The values by axis within one grain include tunnelling.", "By the fitted force constants, the lowest optical mode at Γ is 50 cm⁻¹, moving the atoms mostly perpendicular to c, with 44% of its kinetic energy on As, 41% on Ga and 15% on Ca; and the lowest mode of the waves that double the cell, at A, is 29 cm⁻¹, moving the atoms mostly perpendicular to c, with 45% of its kinetic energy on As, 43% on Ga and 12% on Ca. Under 40 cm⁻¹ the fit can be off by tens of cm⁻¹, and can hide a weak instability. A mode can be low because its atoms are heavy, so these shares needn't show which atom is held most loosely.", "A separate calculation of its harmonic spectrum, by frozen waves, found no imaginary mode at its own wavevectors.", "The remaining notes are on the crystal's structure and ground state.", "In r²SCAN, a gap as narrow as this crystal's is often half the real one, or less."]}, "run_times": {"this_property": ["Drawing of randomly displaced supercells: 1 s on 4 vCPUs (AMD EPYC).", "r²SCAN single point, 72 runs: from 10 s (30 atoms, 32 k-points) to 1.9 min (50 atoms, 28 k-points) on 16 vCPUs, summing to 44 min.", "phono3py and FourPhonon, phonon Boltzmann transport with three-phonon scattering and randomly sampled four-phonon processes, after a fit of force constants to given forces (10 atoms, 867 three-phonon q-points): 2.3 min on 16 vCPUs (Intel Xeon).", "Together these used 12 vCPU-hours."]}}